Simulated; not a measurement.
{"formula": "AgAl(SeO3)2", "space_group": "Pna2_1", "property": "orbital make-up of the electronic states", "method": {"name": "r²SCAN, with Löwdin's projections of the states", "program": "our DFT code", "known_error": "In our tests on 61 crystals, our DFT code and VASP agreed within 0.05 eV on a centre and 1 point on a share nine times in ten, but another choice of orbitals often changes a share by 10 to 60% of itself, and typically moves a centre by 0.1 eV, or by 0.3 for an early metal's d and 0.7 for a metal's p."}, "notes": ["Our DFT code projects the states on free atoms' orbitals, made orthogonal by Löwdin's method, and our own script averages over energy, so counts and shares are approximate.", "A shell's centre is the mean energy of the middle 80% of its filled states, over all its element's atoms, and its marks are the means around their 10% and 90% points. Its count includes its share of the bonds, so a formally empty shell has one too.", "What a shell has below the lowest energy that is counted, as in the 2s bands of N, O and F, is left out, so its count can be short.", "Energies are from the valence-band top, and states are counted down to −12 eV. A shell may have gaps between its marks, so its centre is a mean and needn't be a level. Weight in a distant band can pull a mark far out, and the centre too.", "The shares of the highest filled and the lowest empty state are means over any states that are degenerate with them. Those within 0.3 eV can differ, since a flatter band nearby can outweigh that state.", "These states are calculated without spin–orbit coupling, which would split Se 4p.", "The remaining notes are on the crystal's structure and ground state.", "r²SCAN puts Cu's and Ag's filled d levels too high, so such a compound's gap is typically 0.8 to 1.5 eV too narrow, and can close."], "caution": "Some of these results are doubtful; see the notes after them.", "structure": {"cell": {"a": 13.687, "b": 5.151, "c": 7.535}, "sites": [["Ag", "4a", 0.12, 0.1153, 0], ["Al", "4a", 0.126, 0.7883, 0.4899], ["Se", "4a", 0.0332, 0.3024, 0.6807], ["Se", "4a", 0.2166, 0.2702, 0.3017], ["O", "4a", 0.0176, 0.58, 0.5612], ["O", "4a", 0.0405, 0.0804, 0.5113], ["O", "4a", 0.0838, 0.7555, 0.2461], ["O", "4a", 0.1666, 0.8236, 0.7337], ["O", "4a", 0.211, 0.4936, 0.4714], ["O", "4a", 0.2326, 0.9925, 0.4172]], "relaxed_in": "r²SCAN", "starting_structure": "a guess, made by putting other elements into another crystal's structure, and relaxing or resizing it with learned potentials"}, "values": {"filled_shells": {"Ag 4d": {"electrons_per_atom": 9.9, "centre_eV": -1.6, "lower_mark_eV": -3.2, "upper_mark_eV": -0.5}, "Al 3p": {"electrons_per_atom": 0.8, "centre_eV": -5.58, "lower_mark_eV": -9.5, "upper_mark_eV": -2.7}, "Se 4p": {"electrons_per_atom": 2.1, "centre_eV": -5.64, "lower_mark_eV": -7.3, "upper_mark_eV": -1.6}, "O 2p": {"electrons_per_atom": 5.0, "centre_eV": -3.43, "lower_mark_eV": -7.1, "upper_mark_eV": -1.1}}, "shares_within_0.3_eV_of_the_valence_band_top_percent": {"O 2p": 43, "Ag 4d": 42, "Se 4p": 6, "the rest": 8}, "shares_within_0.3_eV_of_the_conduction_band_bottom_percent": {"Se 4p": 30, "O 2p": 20, "Ag 4d": 1, "the rest": 49}, "shares_of_the_highest_filled_state_percent": {"O 2p": 46, "Ag 4d": 40, "Se 4p": 6, "the rest": 8}, "shares_of_the_lowest_empty_state_percent": {"Se 4p": 25, "O 2p": 18, "Ag 4d": 1, "the rest": 56}}, "ground_state": {"method": "r²SCAN", "program": "our DFT code", "energy_above_hull_meV_per_atom": 0, "magnetic_order": "none"}, "notes_on_the_results": {"notes": ["The rest of the states lies in shells that aren't named, such as most elements' outer s, or in no orbital, as between the atoms. At the conduction-band bottom it is so large that the named shells are a poor description. Most metals' empty p shells aren't projected on, so their neighbours' counts and shares take in part of that weight."]}, "run_times": {"this_property": ["Our DFT code, r²SCAN single point with density of states (40 atoms, 60 k-points, 352-point k-mesh for the density of states): 2.8 min on 16 vCPUs (AMD EPYC)."]}}